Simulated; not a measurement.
{"material": "I4/mmm TiH₂(101) on P4/nmm BiOF(001)", "family": "metals on semiconductors and insulators", "design": {"substrate": "BiOF", "film": "TiH2", "fit": 1}, "method": "One abrupt interface between two stoichiometric slabs in vacuum, at 0 K, with the film strained to the substrate. Indices are on the axes of each space group's standard setting. Each crystal was relaxed beforehand in r²SCAN+rVV10 in VASP. The learned potential PET-MAD ranked its faces and endings, and with D3 chose the arrangement, and but for magnetic metals and some other magnets set the film's thinning and inner displacements and each slab's far face, which DFT holds as they are. r²SCAN+rVV10 in our DFT code (PAW, 480 eV, dipole correction) relaxed up to 6 Å on each side of the interface, and the same atoms of each slab alone, for up to three pairs of endings. The values are those of the pair with the highest work of separation less the cost of its two cuts, which is the potential's less what the bare slabs gain in DFT. Band edges are those of the unstrained bulk crystals in HSE06, plus any spin–orbit shift, lined up by the atoms' potentials in each slab's middle, and followed to the interface along any field there. The spin–orbit shifts of BiOF are HSE06's own, on that build. They're how far the whole zone's edges move, against the mean potential, when the coupling is turned on.", "check_against_measurements": {"summary": "The barriers were compared with published measurements on 249 pairs, whatever face was measured and with a pair's two barriers related by its measured gap, and were 0.45 eV off for electrons and 0.53 for holes (root mean square), with the largest misses on wide gaps. Their differences between two substrates under one metal beat predicting none, though for electrons only narrowly without the gaps of over 5 eV, but those between two metals on one substrate didn't: they were 0.44 eV off against 0.38, though 70% of those measured at 0.2 eV or more had the right sign. The works were compared with those of 62 pairs, mostly from liquid drops on ceramics or glass and then raised by 28% (the median by which the solid metals' calculated surface energies exceed their liquids' measured surface tensions), and were 0.76 J/m² too high on average, most of all on nitrides, SiC and diamond, and their differences were worse than predicting none (1.04 against 0.54 J/m²). The dipole is unchecked. Where two metals' barriers were calculated to differ by 0.65 eV or more, the measured difference was typically a third of that, so a ranking of metals is the calculation's, and may not hold in real contacts. The 25 electron barriers that were calculated at 0.6 eV or less, with 1.5 eV or more for holes, were 0.5 eV too low on average. About a fifth of the library was added after this comparison: most of its magnets, ordered alloys and semimetals, every crystal of over 24 atoms, and those with Pr, Nd or a noble gas. Eleven electron barriers with those metals, seven of them Cr's, were then 0.77 eV off, or 0.43 without Cr on BN, which was 2.2 eV too low. Three more were stopped unfinished.", "properties": {"electron barrier": {"bar": "missed, with an error in a change of substrate of 0.63 eV, against a bar of 0.40 and 1.31 for predicting no change", "least_change_taken_as_resolved": "0.65 eV"}, "hole barrier": {"bar": "missed, with an error in a change of substrate of 0.80 eV, against a bar of 0.40 and 1.71 for predicting no change", "least_change_taken_as_resolved": "0.8 eV"}}, "failed": {"a barrier's change between two metals on one substrate": "an error of 0.44 eV, against a bar of 0.40 and 0.38 for predicting no change", "work of separation": "an error in a change of 1.04 J/m², against a bar of 0.45 and 0.54 for predicting no change"}}, "known_limit": "Against measurements of liquid metals on crystals with a gap, this method's works of separation did worse than predicting no change. They are those of ideal, clean faces, and can be many times the measured ones, above all on diamond, SiC and nitrides.", "warnings": ["Nothing tests how far the two crystals would react in time, or whether this interface could be grown. Other faces, endings or oxygen contents can give very different values."], "caution": "Some of these results are doubtful; see the notes after them.", "substrate": {"formula": "BiOF", "space_group": "P4/nmm", "lattice_lengths_A": [3.729, 3.729, 6.179], "face": "(001)", "cells_in_the_ending": 1, "outer_planes_before_relaxing": "F, Bi at 0.8 Å, O₂ at 2.1 Å", "on_the_relaxed_bare_face": "each element's outermost atom lies at a depth of 0.0 Å for F, 0.8 Å for Bi and 2.1 Å for O", "hse06_gap_eV": 4.09, "r2scan_rvv10_gap_without_spin_orbit_coupling_eV": 3.78, "spin_orbit_coupling_included": true, "bare_ionisation_energy_eV": 7.48, "bare_electron_affinity_eV": 3.39}, "film": {"formula": "TiH2", "space_group": "I4/mmm", "lattice_lengths_A": [3.194, 3.194, 4.168], "face": "(101)", "cells_in_the_ending": 1, "outer_planes_before_relaxing": "H, Ti at 0.6 Å, H at 1.3 Å, H at 2.5 Å", "on_the_relaxed_bare_face": "each element's outermost atom lies at a depth of 0.0 Å for H and 0.8 Å for Ti", "note": "The lattice lengths are the unstrained crystal's, and the bare levels the strained film's.", "bare_work_function_eV": 4.16}, "fit": "5 cells of TiH₂(101) on 3 of BiOF(001), with [10-1] along [110], in 41.7 Å² and 114 atoms; the film is strained by +0.4% and −0.9% in the plane and +0.1% along its normal", "values": {"electron_barrier_eV": -0.04, "hole_barrier_eV": 4.12, "work_of_separation_J_per_m2": 0.76, "shortest_distance_across_A": 2.21, "interface_dipole_eV": 0.8}, "standard_errors": {}, "definitions": {"electron_barrier_eV": "The substrate's conduction edge less the Fermi level.", "hole_barrier_eV": "The Fermi level less the substrate's valence edge.", "work_of_separation_J_per_m2": "The energy to part the interface into two relaxed slabs, with the film still strained.", "shortest_distance_across_A": "The shortest distance between an atom of the substrate and one of the film.", "interface_dipole_eV": "How far joining raises the film's levels against the substrate's, from where a common vacuum level puts them."}, "search": ["the learned potential PET-MAD, with D3's dispersion, relaxed 32 placings, and has a work of separation of 0.89 J/m² for this one", "BiOF ends, before relaxing and in one cell of its face, in F, Bi at 0.8 Å, O₂ at 2.1 Å", "TiH₂ ends, before relaxing and in one cell of its face, in H, Ti at 0.6 Å, H at 1.3 Å, H at 2.5 Å"], "other_endings": [], "bonding": "shortest distance across 2.21 Å (Ti–F, the film's atom first); contacts within 1.17 times their covalent radii and 0.7 Å of both atoms' shortest: Ti–F 7.2 per nm² at 2.21–2.25 Å, Ti–Bi 4.8 per nm² at 3.48 Å", "structure": {"cell_A": [[3.729, 3.729, 0.0], [-7.458, 3.729, 0.0], [0.0, 0.0, 40.96]], "symbols": "F Bi O O Bi F F Bi O O Bi F F Bi O O Bi F F Bi O O Bi F F Bi O O Bi F F Bi O O Bi F F Bi O O Bi F F Bi O O Bi F F Bi O O Bi F H Ti H H Ti H H Ti H H Ti H H Ti H H Ti H H Ti H H Ti H H Ti H H Ti H H Ti H H Ti H H Ti H H Ti H H Ti H H Ti H H Ti H H Ti H H Ti H H Ti H", "substrate_atoms": 54, "positions_from_the_learned_potential_A": [[-1.73, 3.9, 6.78], [-3.83, 5.47, 7.61], [-3.74, 3.71, 8.91], [-1.88, 5.58, 8.91], [-1.91, 3.67, 10.2], [-3.68, 5.67, 11.08], [-1.86, 3.73, 12.96], [-3.73, 5.59, 13.81], [-3.73, 3.73, 15.1], [-1.86, 5.59, 15.1], [-1.86, 3.73, 16.4], [-3.73, 5.59, 17.25], [-2.04, 3.76, 19.23], [-3.76, 5.57, 19.96], [-3.77, 3.72, 21.28], [-1.86, 5.63, 21.27], [-1.86, 3.74, 22.54], [-3.48, 5.15, 23.63], [-5.46, 3.9, 6.78], [-0.1, 1.75, 7.61], [-3.74, 7.44, 8.91], [1.84, 1.85, 8.91], [-5.64, 3.67, 10.2], [0.05, 1.94, 11.08], [-5.59, 3.73, 12.96], [0.0, 1.86, 13.81], [0.0, 0.0, 15.1], [-5.59, 5.59, 15.1], [-5.59, 3.73, 16.4], [0.0, 1.86, 17.25], [-5.59, 3.97, 19.24], [0.09, 1.87, 19.98], [-0.0, 0.01, 21.39], [1.87, 1.87, 21.41], [-5.57, 3.7, 22.58], [-0.46, 2.1, 23.61], [2.0, 3.9, 6.78], [-0.1, 5.47, 7.61], [-0.02, 3.71, 8.91], [-1.88, 1.85, 8.91], [1.82, 3.67, 10.2], [-3.68, 1.94, 11.08], [1.86, 3.73, 12.96], [-3.73, 1.86, 13.81], [0.0, 3.73, 15.1], [-1.86, 1.86, 15.1], [1.86, 3.73, 16.4], [-3.73, 1.86, 17.25], [1.83, 3.49, 19.24], [-3.72, 1.89, 19.96], [0.01, 3.73, 21.26], [-1.89, 1.85, 21.25], [1.85, 3.8, 22.57], [-0.12, 5.49, 23.53], [1.38, 4.76, 34.18], [-1.1, 2.28, 33.39], [0.17, 3.55, 32.8], [-1.04, 2.33, 31.55], [0.23, 3.6, 30.89], [-2.23, 1.14, 30.27], [0.27, 3.68, 28.99], [-2.19, 1.23, 28.36], [-0.92, 2.46, 27.67], [-2.15, 1.27, 26.43], [-0.11, 5.49, 25.67], [0.49, 3.71, 25.16], [0.63, 1.78, 34.18], [1.88, 3.03, 33.39], [-0.58, 0.57, 32.8], [1.94, 3.08, 31.55], [-0.52, 0.62, 30.89], [0.75, 1.89, 30.27], [-0.49, 0.65, 29.01], [0.76, 1.94, 28.42], [2.05, 3.19, 27.87], [0.8, 1.96, 26.54], [-0.84, 2.45, 25.74], [-0.33, 0.59, 25.25], [-3.84, 6.25, 34.18], [-6.32, 3.78, 33.39], [-5.05, 5.04, 32.8], [-6.26, 3.82, 31.55], [-5.0, 5.09, 30.89], [-3.73, 6.36, 30.27], [-4.96, 5.12, 29.01], [-3.67, 6.36, 28.42], [-6.14, 3.93, 27.87], [-3.65, 6.4, 26.54], [2.09, 3.24, 26.06], [-5.02, 5.28, 25.25], [-4.59, 3.27, 34.18], [-3.34, 4.52, 33.39], [-2.07, 5.79, 32.8], [-3.28, 4.57, 31.55], [-2.01, 5.84, 30.89], [-4.47, 3.38, 30.27], [-1.93, 5.88, 29.0], [-4.38, 3.42, 28.36], [-3.14, 4.69, 27.67], [-4.33, 3.46, 26.43], [-6.1, 3.97, 26.06], [-1.89, 6.1, 25.17], [-1.6, 4.02, 34.18], [-0.35, 5.27, 33.39], [-2.82, 2.8, 32.8], [-0.3, 5.31, 31.55], [-2.76, 2.86, 30.89], [-1.49, 4.12, 30.27], [-2.67, 2.94, 28.99], [-1.42, 4.19, 28.29], [-0.15, 5.45, 27.63], [-1.38, 4.22, 26.33], [-3.15, 4.76, 25.74], [-2.56, 3.04, 25.06]], "relaxed_positions_A": [[-1.73, 3.9, 6.78], [-3.83, 5.47, 7.61], [-3.74, 3.71, 8.91], [-1.88, 5.58, 8.91], [-1.91, 3.67, 10.2], [-3.68, 5.67, 11.08], [-1.86, 3.73, 12.96], [-3.73, 5.59, 13.81], [-3.73, 3.73, 15.1], [-1.86, 5.59, 15.1], [-1.86, 3.73, 16.4], [-3.73, 5.59, 17.25], [-1.9, 3.7, 19.12], [-3.74, 5.62, 20.01], [-3.75, 3.73, 21.25], [-1.86, 5.63, 21.26], [-1.84, 3.76, 22.59], [-3.48, 5.24, 23.53], [-5.46, 3.9, 6.78], [-0.1, 1.75, 7.61], [-3.74, 7.44, 8.91], [1.84, 1.85, 8.91], [-5.64, 3.67, 10.2], [0.05, 1.94, 11.08], [-5.59, 3.73, 12.96], [0.0, 1.86, 13.81], [0.0, 0.0, 15.1], [-5.59, 5.59, 15.1], [-5.59, 3.73, 16.4], [0.0, 1.86, 17.25], [-5.65, 3.81, 19.13], [0.02, 1.87, 20.01], [0.0, 0.01, 21.38], [1.87, 1.87, 21.38], [-5.54, 3.71, 22.58], [-0.37, 2.11, 23.52], [2.0, 3.9, 6.78], [-0.1, 5.47, 7.61], [-0.02, 3.71, 8.91], [-1.88, 1.85, 8.91], [1.82, 3.67, 10.2], [-3.68, 1.94, 11.08], [1.86, 3.73, 12.96], [-3.73, 1.86, 13.81], [0.0, 3.73, 15.1], [-1.86, 1.86, 15.1], [1.86, 3.73, 16.4], [-3.73, 1.86, 17.25], [1.92, 3.65, 19.14], [-3.72, 1.89, 19.98], [0.02, 3.74, 21.26], [-1.88, 1.85, 21.25], [1.84, 3.8, 22.58], [-0.07, 5.53, 23.42], [1.31, 4.7, 34.2], [-1.16, 2.22, 33.42], [0.1, 3.49, 32.82], [-1.11, 2.27, 31.57], [0.16, 3.54, 30.91], [-2.3, 1.08, 30.29], [0.25, 3.65, 29.01], [-2.2, 1.21, 28.37], [-0.93, 2.46, 27.66], [-2.15, 1.29, 26.42], [-0.12, 5.48, 25.63], [0.49, 3.72, 25.11], [0.57, 1.71, 34.2], [1.82, 2.97, 33.42], [-0.64, 0.5, 32.82], [1.87, 3.01, 31.57], [-0.58, 0.55, 30.91], [0.68, 1.82, 30.29], [-0.5, 0.63, 29.03], [0.75, 1.92, 28.42], [2.03, 3.18, 27.83], [0.82, 1.98, 26.5], [-0.84, 2.47, 25.69], [-0.31, 0.6, 25.18], [-3.91, 6.19, 34.2], [-6.38, 3.71, 33.42], [-5.12, 4.98, 32.82], [-6.33, 3.76, 31.57], [-5.06, 5.03, 30.91], [-3.79, 6.3, 30.29], [-4.97, 5.1, 29.03], [-3.69, 6.35, 28.42], [-6.15, 3.91, 27.83], [-3.63, 6.43, 26.5], [2.11, 3.27, 26.01], [-5.0, 5.3, 25.18], [-4.65, 3.21, 34.2], [-3.4, 4.46, 33.42], [-2.13, 5.72, 32.82], [-3.35, 4.5, 31.57], [-2.08, 5.78, 30.91], [-4.54, 3.31, 30.29], [-1.96, 5.86, 29.01], [-4.4, 3.4, 28.37], [-3.15, 4.67, 27.66], [-4.32, 3.46, 26.42], [-6.06, 3.98, 26.01], [-1.88, 6.1, 25.12], [-1.67, 3.95, 34.2], [-0.42, 5.2, 33.42], [-2.88, 2.74, 32.82], [-0.36, 5.25, 31.57], [-2.82, 2.79, 30.91], [-1.55, 4.06, 30.29], [-2.7, 2.91, 28.99], [-1.43, 4.18, 28.32], [-0.17, 5.44, 27.64], [-1.39, 4.21, 26.34], [-3.13, 4.77, 25.69], [-2.56, 3.05, 25.03]], "largest_force_eV_per_A": 0.063}, "notes_on_the_results": {"warnings": ["A negative barrier's size isn't reliable, since the edges were corrected after the charge had settled, and the k-mesh misses the band's extremum. It means that there is little or no barrier, and that the other is about the gap.", "The comparison with measurements had no search of the whole zone, and took every spin–orbit shift from r²SCAN, so it doesn't test how the edges of BiOF are found here."]}, "run_times": ["structure search with the learned potential PET-MAD and D3 (114 atoms): 394 s on 16 vCPUs (AMD EPYC).", "r²SCAN+rVV10 potentials and edges of a bulk crystal in our DFT code (6 atoms): 4 s on 16 vCPUs (AMD EPYC).", "HSE06 band edges of a bulk crystal in our DFT code (6 atoms): 6 s on 16 vCPUs (AMD EPYC).", "r²SCAN+rVV10 relaxation of a slab in our DFT code, 3 runs (54 to 114 atoms): 33 to 197 s each on 16 vCPUs (AMD EPYC).", "r²SCAN+rVV10 single point of a slab in our DFT code, 3 runs (54 to 114 atoms): 21 to 106 s each on 16 vCPUs (AMD EPYC).", "HSE06 band edges of BiOF, at listed points and over the zone, in our DFT code (6 atoms): 12 s on 16 vCPUs (AMD EPYC).", "HSE06 band edges of BiOF over the zone, without and with spin–orbit coupling, each started from r²SCAN, in our DFT code (6 atoms): 38 s on 16 vCPUs (Intel Xeon)."]}